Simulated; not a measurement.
{"series": "Wet etching by H₃O⁺ (hydrolysis), with no further water molecules: Si(OSiH₃)–OSiH₃, with OH or F on the centre", "what_changes": "the number of F groups on the centre", "about": "These values are gathered from the members' own records, and the series may have further members that aren't given here. A pair of members is compared in the methods that have both. The methods disagree on it if two put it in opposite orders, each by more than any stated margin, and it's otherwise too close to tell if one is within that margin. Signs are counted likewise. A percentage is null where the mean size is within the margin. Agreement between methods doesn't show that they're right.", "quantities": [{"quantity": "the free-energy barrier at 25 °C, in kJ/mol, as the largest rise from the separate reactants, their complex or an intermediate", "methods_and_checks": ["Each cluster is a free molecule, whose name gives the bond that breaks after a dash, or as atoms 1 and 2 of its SMILES, and one step's rate isn't a film's etch rate. The functionals' values are def2-TZVPD single points by PySCF 2.15.1, in SMD water unless another continuum is named, on B3LYP-D4's structures, which a learned potential proposed, and with B3LYP-D4's vibrations. Any CCSD(T) is Psi4 1.11's DLPNO, with MP2's correction to the basis limit and ωB97M-V's solvation. The separate reactants are the cluster alone, and the etchant with its waters, each at 1 mol/L but for water, which is pure. Every method's barrier is along the path whose top is the lowest found by ωB97M-V, though it may start from a minimum beside that path, and every method's highest free energy is on that same path, which needn't be the lowest by the other methods. These calculations missed their check against measurements. ωB97M-V's barriers are 13 kJ/mol (17%) off on average for molecules in water, and order 49 of 53 clearly different pairs rightly, but its differences are about as far off as the measured ones are large. Against films' etch rates it's 27 kJ/mol (30%) off for Si, Ge and their compounds, and 44 (54%) too low for metals' oxides. It orders only 24 of 35 clear pairs of films rightly, and wrongly makes nitride faster than silica in dilute HF, and Ge slower than Si in H₂O₂.", "The continuum alone hydrates a small ion too weakly, so with few waters the separate reactants lie too high, by tens of kJ/mol where there are none, and the levels above them are too low. The barrier can still be much higher, with so little water to carry a proton or hydrate the group that leaves.", "Water's own path also runs in such a bath, so a barrier above water's doesn't mean that this etchant slows the step."], "members": [{"member": "Si(OSiH₃)(OH)₂–OSiH₃", "note": "Associative.", "ωB97M-V": 74.5, "PBE0-D3(BJ)": 84.9, "r²SCAN-D4": 84.0, "LC-ωPBE-D3(BJ)": 80.5, "CCSD(T)": 78.4, "ωB97M-V in C-PCM": 57.9}, {"member": "Si(OSiH₃)F₂–OSiH₃", "note": "Associative. Its record lists a doubt.", "ωB97M-V": 102.4, "PBE0-D3(BJ)": 105.1, "r²SCAN-D4": 105.9, "LC-ωPBE-D3(BJ)": 105.5, "CCSD(T)": 107.7, "ωB97M-V in C-PCM": 86.0}], "agreement": {"margin": 4.0, "all methods": {"on_each_member's_sign": {"agree": 2, "disagree": 0}, "on_each_pair's_order": {"agree": 1, "disagree": 0}}, "PBE0-D3(BJ) against ωB97M-V": {"on_each_member's_sign": {"agree": 2, "disagree": 0}, "on_each_pair's_order": {"agree": 1, "disagree": 0}, "mean_difference": 6.55, "mean_absolute_difference_as_percent_of_the_mean_size": 7.4, "mean_absolute_difference_in_changes_between_members_as_percent_of_their_mean_size": 27.6}, "r²SCAN-D4 against ωB97M-V": {"on_each_member's_sign": {"agree": 2, "disagree": 0}, "on_each_pair's_order": {"agree": 1, "disagree": 0}, "mean_difference": 6.5, "mean_absolute_difference_as_percent_of_the_mean_size": 7.3, "mean_absolute_difference_in_changes_between_members_as_percent_of_their_mean_size": 21.5}, "LC-ωPBE-D3(BJ) against ωB97M-V": {"on_each_member's_sign": {"agree": 2, "disagree": 0}, "on_each_pair's_order": {"agree": 1, "disagree": 0}, "mean_difference": 4.55, "mean_absolute_difference_as_percent_of_the_mean_size": 5.1, "mean_absolute_difference_in_changes_between_members_as_percent_of_their_mean_size": 10.4}, "CCSD(T) against ωB97M-V": {"on_each_member's_sign": {"agree": 2, "disagree": 0}, "on_each_pair's_order": {"agree": 1, "disagree": 0}, "mean_difference": 4.6, "mean_absolute_difference_as_percent_of_the_mean_size": 5.2, "mean_absolute_difference_in_changes_between_members_as_percent_of_their_mean_size": 5.0}, "ωB97M-V in C-PCM against ωB97M-V": {"on_each_member's_sign": {"agree": 2, "disagree": 0}, "on_each_pair's_order": {"agree": 1, "disagree": 0}, "mean_difference": -16.5, "mean_absolute_difference_as_percent_of_the_mean_size": 18.7, "mean_absolute_difference_in_changes_between_members_as_percent_of_their_mean_size": 0.7}}}, {"quantity": "the path's highest free energy above the separate reactants at 25 °C, in kJ/mol", "methods_and_checks": ["Each cluster is a free molecule, whose name gives the bond that breaks after a dash, or as atoms 1 and 2 of its SMILES, and one step's rate isn't a film's etch rate. The functionals' values are def2-TZVPD single points by PySCF 2.15.1, in SMD water unless another continuum is named, on B3LYP-D4's structures, which a learned potential proposed, and with B3LYP-D4's vibrations. Any CCSD(T) is Psi4 1.11's DLPNO, with MP2's correction to the basis limit and ωB97M-V's solvation. The separate reactants are the cluster alone, and the etchant with its waters, each at 1 mol/L but for water, which is pure. Every method's barrier is along the path whose top is the lowest found by ωB97M-V, though it may start from a minimum beside that path, and every method's highest free energy is on that same path, which needn't be the lowest by the other methods. These calculations missed their check against measurements. ωB97M-V's barriers are 13 kJ/mol (17%) off on average for molecules in water, and order 49 of 53 clearly different pairs rightly, but its differences are about as far off as the measured ones are large. Against films' etch rates it's 27 kJ/mol (30%) off for Si, Ge and their compounds, and 44 (54%) too low for metals' oxides. It orders only 24 of 35 clear pairs of films rightly, and wrongly makes nitride faster than silica in dilute HF, and Ge slower than Si in H₂O₂.", "The continuum alone hydrates a small ion too weakly, so with few waters the separate reactants lie too high, by tens of kJ/mol where there are none, and the levels above them are too low. The barrier can still be much higher, with so little water to carry a proton or hydrate the group that leaves.", "Water's own path also runs in such a bath, so a barrier above water's doesn't mean that this etchant slows the step."], "members": [{"member": "Si(OSiH₃)(OH)₂–OSiH₃", "ωB97M-V": 74.5, "PBE0-D3(BJ)": 77.6, "r²SCAN-D4": 79.4, "LC-ωPBE-D3(BJ)": 77.5, "CCSD(T)": 78.4, "ωB97M-V in C-PCM": 48.7}, {"member": "Si(OSiH₃)F₂–OSiH₃", "ωB97M-V": 102.4, "PBE0-D3(BJ)": 105.1, "r²SCAN-D4": 105.9, "LC-ωPBE-D3(BJ)": 105.5, "CCSD(T)": 107.7, "ωB97M-V in C-PCM": 86.0}], "agreement": {"margin": 4.0, "all methods": {"on_each_member's_sign": {"agree": 2, "disagree": 0}, "on_each_pair's_order": {"agree": 1, "disagree": 0}}, "PBE0-D3(BJ) against ωB97M-V": {"on_each_member's_sign": {"agree": 2, "disagree": 0}, "on_each_pair's_order": {"agree": 1, "disagree": 0}, "mean_difference": 2.9, "mean_absolute_difference_as_percent_of_the_mean_size": 3.3, "mean_absolute_difference_in_changes_between_members_as_percent_of_their_mean_size": 1.4}, "r²SCAN-D4 against ωB97M-V": {"on_each_member's_sign": {"agree": 2, "disagree": 0}, "on_each_pair's_order": {"agree": 1, "disagree": 0}, "mean_difference": 4.2, "mean_absolute_difference_as_percent_of_the_mean_size": 4.7, "mean_absolute_difference_in_changes_between_members_as_percent_of_their_mean_size": 5.0}, "LC-ωPBE-D3(BJ) against ωB97M-V": {"on_each_member's_sign": {"agree": 2, "disagree": 0}, "on_each_pair's_order": {"agree": 1, "disagree": 0}, "mean_difference": 3.05, "mean_absolute_difference_as_percent_of_the_mean_size": 3.4, "mean_absolute_difference_in_changes_between_members_as_percent_of_their_mean_size": 0.4}, "CCSD(T) against ωB97M-V": {"on_each_member's_sign": {"agree": 2, "disagree": 0}, "on_each_pair's_order": {"agree": 1, "disagree": 0}, "mean_difference": 4.6, "mean_absolute_difference_as_percent_of_the_mean_size": 5.2, "mean_absolute_difference_in_changes_between_members_as_percent_of_their_mean_size": 5.0}, "ωB97M-V in C-PCM against ωB97M-V": {"on_each_member's_sign": {"agree": 2, "disagree": 0}, "on_each_pair's_order": {"agree": 1, "disagree": 0}, "mean_difference": -21.1, "mean_absolute_difference_as_percent_of_the_mean_size": 23.9, "mean_absolute_difference_in_changes_between_members_as_percent_of_their_mean_size": 33.7}}}]}